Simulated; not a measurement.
{"series": "The dislocations of ZnO, each in its lowest form found", "what_changes": "the dislocation", "about": "These values are gathered from the members' own records, and the series may have further members that aren't given here. A pair of members is compared in the methods that have both. The methods disagree on it if two put it in opposite orders, each by more than any stated margin, and it's otherwise too close to tell if one is within that margin. Signs are counted likewise. A percentage is null where the mean size is within the margin. Agreement between methods doesn't show that they're right.", "quantities": [{"quantity": "the excess energy in that array, in eV for each Å of line", "methods_and_checks": ["Plane-wave PAW DFT, on periodic arrays of dislocations 1 to 4 nm apart. r²SCAN relaxed the structures, and the other methods are single points. This kind of calculation missed its check against measurements. Only 4 of 11 HSE06 level depths were within a factor of 1.5 (median error 61%), and those of partials in CdTe, ZnSe and GaN, which charge each other in these cells, were 680–850% too deep. r²SCAN matched 9 of 11 imaged forms, no better than guessing, missing AlN's edge and GaN's mixed core. Two spacings in CdTe were 1% and 11% too wide. Energies and bond lengths are unchecked."], "members": [{"member": "basal 30° Shockley partial", "r²SCAN": 0.402, "HSE06": 0.426, "dielectric-dependent r²SCAN hybrid": 0.458}, {"member": "basal 90° Shockley partial", "note": "In r²SCAN this cell has little or no gap, so its energy and structure may depend on the few k-points along the line, and a hybrid's gap or moments there can be false. A core is split or spread over 6 Å, so its parts lie nearer to the other dislocation than its middle does, and its energy depends on this cell more than a compact one's. The DFT code warned of gap_may_close in HSE06 and the dielectric-dependent r²SCAN hybrid.", "r²SCAN": 0.737, "HSE06": 0.802, "dielectric-dependent r²SCAN hybrid": 0.834}, {"member": "perfect basal screw dislocation", "r²SCAN": 0.561, "HSE06": 0.618, "dielectric-dependent r²SCAN hybrid": 0.631}, {"member": "threading edge (a-type) dislocation", "r²SCAN": 1.123, "HSE06": 1.22, "dielectric-dependent r²SCAN hybrid": 1.229}, {"member": "Frank–Shockley partial", "r²SCAN": 1.144, "HSE06": 1.226, "dielectric-dependent r²SCAN hybrid": 1.251}, {"member": "threading screw (c-type) dislocation", "note": "The double 6 ring is named for its start. It ended with no O–O bond, and its Zn–Zn pairs, at 2.89 Å, count as bonds only by their distance.", "r²SCAN": 1.69, "HSE06": 1.84, "dielectric-dependent r²SCAN hybrid": 1.859}, {"member": "threading mixed (a+c) dislocation", "note": "The lowest form is in two parts, which the subtracted elastic energy takes as one thin line. ", "r²SCAN": 1.624, "HSE06": 1.783, "dielectric-dependent r²SCAN hybrid": 1.777}], "agreement": {"margin": 0.005, "all methods": {"on_each_member's_sign": {"agree": 7, "disagree": 0}, "on_each_pair's_order": {"agree": 21, "disagree": 0}}, "HSE06 against r²SCAN": {"on_each_member's_sign": {"agree": 7, "disagree": 0}, "on_each_pair's_order": {"agree": 21, "disagree": 0}, "mean_difference": 0.0906, "mean_absolute_difference_as_percent_of_the_mean_size": 8.7, "mean_absolute_difference_in_changes_between_members_as_percent_of_their_mean_size": 9.7}, "dielectric-dependent r²SCAN hybrid against r²SCAN": {"on_each_member's_sign": {"agree": 7, "disagree": 0}, "on_each_pair's_order": {"agree": 21, "disagree": 0}, "mean_difference": 0.108, "mean_absolute_difference_as_percent_of_the_mean_size": 10.4, "mean_absolute_difference_in_changes_between_members_as_percent_of_their_mean_size": 8.1}}}, {"quantity": "how far the array's Kohn–Sham gap lies below the crystal's, in eV", "methods_and_checks": ["Plane-wave PAW DFT, on periodic arrays of dislocations 1 to 4 nm apart. r²SCAN relaxed the structures, and the other methods are single points. This kind of calculation missed its check against measurements. Only 4 of 11 HSE06 level depths were within a factor of 1.5 (median error 61%), and those of partials in CdTe, ZnSe and GaN, which charge each other in these cells, were 680–850% too deep. r²SCAN matched 9 of 11 imaged forms, no better than guessing, missing AlN's edge and GaN's mixed core. Two spacings in CdTe were 1% and 11% too wide. Energies and bond lengths are unchecked."], "members": [{"member": "basal 30° Shockley partial", "r²SCAN": 1.0, "HSE06": 1.3, "dielectric-dependent r²SCAN hybrid": 1.34}, {"member": "basal 90° Shockley partial", "note": "In r²SCAN this cell has little or no gap, so its energy and structure may depend on the few k-points along the line, and a hybrid's gap or moments there can be false. A core is split or spread over 6 Å, so its parts lie nearer to the other dislocation than its middle does, and its energy depends on this cell more than a compact one's. The DFT code warned of gap_may_close in HSE06 and the dielectric-dependent r²SCAN hybrid.", "r²SCAN": 1.26, "HSE06": 2.54, "dielectric-dependent r²SCAN hybrid": 2.78}, {"member": "perfect basal screw dislocation", "r²SCAN": 0.08, "HSE06": 0.11, "dielectric-dependent r²SCAN hybrid": 0.1}, {"member": "threading edge (a-type) dislocation", "r²SCAN": 0.26, "HSE06": 0.31, "dielectric-dependent r²SCAN hybrid": 0.29}, {"member": "Frank–Shockley partial", "r²SCAN": 1.04, "HSE06": 1.29, "dielectric-dependent r²SCAN hybrid": 1.35}, {"member": "threading screw (c-type) dislocation", "note": "The double 6 ring is named for its start. It ended with no O–O bond, and its Zn–Zn pairs, at 2.89 Å, count as bonds only by their distance.", "r²SCAN": 0.19, "HSE06": 0.27, "dielectric-dependent r²SCAN hybrid": 0.25}, {"member": "threading mixed (a+c) dislocation", "note": "The lowest form is in two parts, which the subtracted elastic energy takes as one thin line. ", "r²SCAN": 0.18, "HSE06": 0.24, "dielectric-dependent r²SCAN hybrid": 0.22}], "agreement": {"margin": 0.03, "all methods": {"on_each_member's_sign": {"agree": 7, "disagree": 0}, "on_each_pair's_order": {"agree": 19, "disagree": 0, "too_close_to_tell": 2}}, "HSE06 against r²SCAN": {"on_each_member's_sign": {"agree": 7, "disagree": 0}, "on_each_pair's_order": {"agree": 19, "disagree": 0, "too_close_to_tell": 2}, "mean_difference": 0.293, "mean_absolute_difference_as_percent_of_the_mean_size": 51.1, "mean_absolute_difference_in_changes_between_members_as_percent_of_their_mean_size": 73.1}, "dielectric-dependent r²SCAN hybrid against r²SCAN": {"on_each_member's_sign": {"agree": 7, "disagree": 0}, "on_each_pair's_order": {"agree": 19, "disagree": 0, "too_close_to_tell": 2}, "mean_difference": 0.331, "mean_absolute_difference_as_percent_of_the_mean_size": 57.9, "mean_absolute_difference_in_changes_between_members_as_percent_of_their_mean_size": 88.8}}}]}